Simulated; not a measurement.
{"series": "Selective deposition: Ru(cymene)(chd) [(1,3-cyclohexadiene)(p-cymene)ruthenium] on a layer of aniline on each surface", "what_changes": "the surface", "about": "These values are gathered from the members' own records, and the series may have further members that aren't given here. A pair of members is compared in the methods that have both. The methods disagree on it if two put it in opposite orders, each by more than any stated margin, and it's otherwise too close to tell if one is within that margin. Signs are counted likewise. A percentage is null where the mean size is within the margin. Agreement between methods doesn't show that they're right.", "quantities": [{"quantity": "the whole precursor's adsorption energy on the full layer, in eV", "methods_and_checks": ["Plane-wave PAW DFT on slabs in the DFT code. Learned potentials proposed the structures, r²SCAN+rVV10 converged them, and any other method is a single point on those. Energies have no zero-point terms. Each member has the fastest of its searched reactions, by transition-state theory at 250 °C and 10 Pa, so the sort can change along the series. A product can fall back until its by-product leaves, or until a further step uses it up, which is assumed to take a second. An H atom that splits off an arriving molecule on a metal is assumed not to return. The layer is one packing in a small periodic cell, on an ideal slab, and a missing molecule repeats in every cell. A real layer has a range of gaps, and boundaries and dirt, and can spread aside to make room. A co-reactant can also change it, as by hydrolysing a silane's remaining ligands. So these numbers don't say whether a real film grows. No barrier in a layer has been checked against a measurement. Forty cases on layers were searched again, from another seed and with twice the effort. In r²SCAN+rVV10, 76 bound states moved by 0.06 eV on average (5% of the binding), and three were lower by 0.2 to 0.9 eV. 126 reactions' tops moved by 0.15 eV (13% of their mean distance from the gas's level): 12 were lower by 0.2 to 1.3 eV, and 14 higher by 0.2 to 1.0. So the fastest rate at 250 °C moved over a hundredfold on 17 of 75 faces. Both searches share their potentials and their rules for sites, and can miss the same path. These are calculated steps on ideal slabs, and no forecast of whether or where a film grows, even where the methods agree. A rule that we built on such steps called 22 of 50 published cases of selective deposition rightly (44%), where always saying “no selectivity” gets 25."], "members": [{"member": "bare Ru(0001)", "r²SCAN+rVV10": -1.2, "rev-vdW-DF2": -0.99, "optB88-vdW": -1.31}]}, {"quantity": "the energy of the fastest reaction's top on the full layer, from the reactants, in eV", "methods_and_checks": ["Plane-wave PAW DFT on slabs in the DFT code. Learned potentials proposed the structures, r²SCAN+rVV10 converged them, and any other method is a single point on those. Energies have no zero-point terms. Each member has the fastest of its searched reactions, by transition-state theory at 250 °C and 10 Pa, so the sort can change along the series. A product can fall back until its by-product leaves, or until a further step uses it up, which is assumed to take a second. An H atom that splits off an arriving molecule on a metal is assumed not to return. The layer is one packing in a small periodic cell, on an ideal slab, and a missing molecule repeats in every cell. A real layer has a range of gaps, and boundaries and dirt, and can spread aside to make room. A co-reactant can also change it, as by hydrolysing a silane's remaining ligands. So these numbers don't say whether a real film grows. No barrier in a layer has been checked against a measurement. Forty cases on layers were searched again, from another seed and with twice the effort. In r²SCAN+rVV10, 76 bound states moved by 0.06 eV on average (5% of the binding), and three were lower by 0.2 to 0.9 eV. 126 reactions' tops moved by 0.15 eV (13% of their mean distance from the gas's level): 12 were lower by 0.2 to 1.3 eV, and 14 higher by 0.2 to 1.0. So the fastest rate at 250 °C moved over a hundredfold on 17 of 75 faces. Both searches share their potentials and their rules for sites, and can miss the same path. These are calculated steps on ideal slabs, and no forecast of whether or where a film grows, even where the methods agree. A rule that we built on such steps called 22 of 50 published cases of selective deposition rightly (44%), where always saying “no selectivity” gets 25."], "members": [{"member": "bare Ru(0001)", "note": "Ru(cymene)(chd) → C₁₆H₂₁Ru* + H*, by C–H scission.", "r²SCAN+rVV10": -0.22, "rev-vdW-DF2": 0.0, "optB88-vdW": -0.22}]}, {"quantity": "the whole precursor's adsorption energy on the layer with one molecule missing, in eV", "methods_and_checks": ["Plane-wave PAW DFT on slabs in the DFT code. Learned potentials proposed the structures, r²SCAN+rVV10 converged them, and any other method is a single point on those. Energies have no zero-point terms. Each member has the fastest of its searched reactions, by transition-state theory at 250 °C and 10 Pa, so the sort can change along the series. A product can fall back until its by-product leaves, or until a further step uses it up, which is assumed to take a second. An H atom that splits off an arriving molecule on a metal is assumed not to return. The layer is one packing in a small periodic cell, on an ideal slab, and a missing molecule repeats in every cell. A real layer has a range of gaps, and boundaries and dirt, and can spread aside to make room. A co-reactant can also change it, as by hydrolysing a silane's remaining ligands. So these numbers don't say whether a real film grows. No barrier in a layer has been checked against a measurement. Forty cases on layers were searched again, from another seed and with twice the effort. In r²SCAN+rVV10, 76 bound states moved by 0.06 eV on average (5% of the binding), and three were lower by 0.2 to 0.9 eV. 126 reactions' tops moved by 0.15 eV (13% of their mean distance from the gas's level): 12 were lower by 0.2 to 1.3 eV, and 14 higher by 0.2 to 1.0. So the fastest rate at 250 °C moved over a hundredfold on 17 of 75 faces. Both searches share their potentials and their rules for sites, and can miss the same path. These are calculated steps on ideal slabs, and no forecast of whether or where a film grows, even where the methods agree. A rule that we built on such steps called 22 of 50 published cases of selective deposition rightly (44%), where always saying “no selectivity” gets 25."], "members": [{"member": "bare Ru(0001)", "r²SCAN+rVV10": -2.71, "rev-vdW-DF2": -2.13, "optB88-vdW": -2.13}]}, {"quantity": "the energy of the fastest reaction's top on the layer with one molecule missing, from the reactants, in eV", "methods_and_checks": ["Plane-wave PAW DFT on slabs in the DFT code. Learned potentials proposed the structures, r²SCAN+rVV10 converged them, and any other method is a single point on those. Energies have no zero-point terms. Each member has the fastest of its searched reactions, by transition-state theory at 250 °C and 10 Pa, so the sort can change along the series. A product can fall back until its by-product leaves, or until a further step uses it up, which is assumed to take a second. An H atom that splits off an arriving molecule on a metal is assumed not to return. The layer is one packing in a small periodic cell, on an ideal slab, and a missing molecule repeats in every cell. A real layer has a range of gaps, and boundaries and dirt, and can spread aside to make room. A co-reactant can also change it, as by hydrolysing a silane's remaining ligands. So these numbers don't say whether a real film grows. No barrier in a layer has been checked against a measurement. Forty cases on layers were searched again, from another seed and with twice the effort. In r²SCAN+rVV10, 76 bound states moved by 0.06 eV on average (5% of the binding), and three were lower by 0.2 to 0.9 eV. 126 reactions' tops moved by 0.15 eV (13% of their mean distance from the gas's level): 12 were lower by 0.2 to 1.3 eV, and 14 higher by 0.2 to 1.0. So the fastest rate at 250 °C moved over a hundredfold on 17 of 75 faces. Both searches share their potentials and their rules for sites, and can miss the same path. These are calculated steps on ideal slabs, and no forecast of whether or where a film grows, even where the methods agree. A rule that we built on such steps called 22 of 50 published cases of selective deposition rightly (44%), where always saying “no selectivity” gets 25."], "members": [{"member": "bare Ru(0001)", "note": "Ru(cymene)(chd) → C₁₆H₂₁Ru* + H*, by C–H scission.", "r²SCAN+rVV10": -2.28, "rev-vdW-DF2": -1.77, "optB88-vdW": -1.74}]}]}